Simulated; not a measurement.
{"formula": "Ti2Mo", "space_group": "C2/m", "property": "Bader charges", "method": {"name": "r²SCAN, with Bader's analysis of the density", "program": "our DFT code", "known_error": "In our tests on over 100 crystals, our DFT code's and VASP's mean charges of an element differed by 0.01 e in the median, and by about 0.3 e at most, in perchlorates, where our DFT code's match a calculation with all the electrons."}, "notes": ["Sites are numbered by element in the order of the structure's list, and are given only where an element's atoms differ by 0.05 e or more.", "A Bader charge is not an oxidation state: in a salt it's usually smaller, and in an alloy it also counts how the atoms share the space.", "Our own script averages the atoms' charges, and gives any maximum of the density on a bond between two like atoms of a non-metal or metalloid to those atoms.", "Electrons between the atoms, as in an electride, count as an atom's unless the density has a maximum there."], "structure": {"cell": {"a": 9.656, "b": 4.46, "c": 5.567, "beta": 125.16}, "sites": [["Ti", "4i", 0.0241, 0, 0.2711], ["Ti", "4i", 0.3255, 0, 0.8977], ["Mo", "4i", 0.3453, 0, 0.419]], "relaxed_in": "r²SCAN", "starting_structure": "a guess, made by putting other elements into another crystal's structure, and relaxing or resizing it with learned potentials"}, "values": {"mean_charges_e": {"Ti": 0.83, "Mo": -1.65}, "charges_of_unlike_sites_e": {"Ti1": 0.79, "Ti2": 0.86}, "mean_basin_volumes_Å3": {"Ti": 12.6, "Mo": 23.9}}, "ground_state": {"method": "r²SCAN", "program": "our DFT code", "energy_above_hull_meV_per_atom": 0, "magnetic_order": "none"}, "run_times": {"this_property": ["Our DFT code, r²SCAN single point with Bader charges (6 atoms, 972 k-points): 33 s on 4 vCPUs (AMD EPYC)."]}}